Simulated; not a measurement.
{"series": "Adsorption of NHx on bare NiSi(010), in the setting Pnma, whose b is the shortest axis, beyond DFT", "what_changes": "the number of H", "about": "These values are gathered from the members' own records, and the series may have further members that aren't given here. A pair of members is compared in the methods that have both. The methods disagree on it if two put it in opposite orders, each by more than any stated margin, and it's otherwise too close to tell if one is within that margin. Signs are counted likewise. A percentage is null where the mean size is within the margin. Agreement between methods doesn't show that they're right.", "quantities": [{"quantity": "adsorption energy, in eV", "methods_and_checks": ["Plane-wave PAW DFT, with one adsorbate in a periodic slab's cell. A learned potential proposed the poses, r²SCAN+rVV10 relaxed the best, and the other functionals took its lowest structure, which they relaxed again on metals and left as it was elsewhere, so another form may be lower in them. Each value is for the lowest structure found in which the adsorbate stays whole, counted from the clean slab and the free adsorbate, and is negative for binding. A member that reacted in every start, or in effect in its lowest structure, is missing. Reactions weren't searched for and no barrier was calculated, so a member with no remark on a lower product may be only metastable too. Members can also differ in their cell, as each one's coverage shows, and unlike surfaces in their slab's thickness and in how fully they're ended. The methods beyond DFT are single points on r²SCAN+rVV10's structures. The RPA takes the whole slab and PBEsol's orbitals, and rSE adds renormalised single excitations. A CCSD(T)-corrected value is RPA+rSE's on the slab, or failing that r²SCAN+rVV10's, plus CCSD(T)'s difference from it on a capped cluster."], "members": [{"member": "N", "note": "0.9 per nm²; N bonded to the surface's Si at 1.73 Å; counted from a metastable form of the clean slab; in r²SCAN+rVV10 its class is unchecked against measurements; in RPA its class is unchecked against measurements", "RPA": -5.62, "r²SCAN+rVV10": -5.95, "rev-vdW-DF2": -6.22, "vdW-DF2": -5.8, "RPBE": -5.46}, {"member": "NH2", "note": "0.9 per nm²; N bonded to the surface's Si at 1.71 Å; counted from a metastable form of the clean slab; in r²SCAN+rVV10 its class is unchecked against measurements; its own record has a doubt; in RPA its class is unchecked against measurements", "RPA": -3.38, "r²SCAN+rVV10": -3.59, "rev-vdW-DF2": -3.56, "vdW-DF2": -3.07, "RPBE": -3.12}, {"member": "NH3", "note": "0.9 per nm²; N bonded to the surface's Si at 1.95 Å; counted from a metastable form of the clean slab; in r²SCAN+rVV10 its class is unchecked against measurements; in RPA its class is unchecked against measurements", "RPA": -1.1, "r²SCAN+rVV10": -1.31, "rev-vdW-DF2": -1.13, "vdW-DF2": -0.74, "RPBE": -0.7}], "agreement": {"margin": 0.05, "all methods": {"on_each_member's_sign": {"agree": 3, "disagree": 0}, "on_each_pair's_order": {"agree": 3, "disagree": 0}}, "r²SCAN+rVV10 against RPA": {"on_each_member's_sign": {"agree": 3, "disagree": 0}, "on_each_pair's_order": {"agree": 3, "disagree": 0}, "mean_difference": -0.25, "mean_absolute_difference_as_percent_of_the_mean_size": 7.4, "mean_absolute_difference_in_changes_between_members_as_percent_of_their_mean_size": 2.7}, "rev-vdW-DF2 against RPA": {"on_each_member's_sign": {"agree": 3, "disagree": 0}, "on_each_pair's_order": {"agree": 3, "disagree": 0}, "mean_difference": -0.27, "mean_absolute_difference_as_percent_of_the_mean_size": 8.0, "mean_absolute_difference_in_changes_between_members_as_percent_of_their_mean_size": 12.6}, "vdW-DF2 against RPA": {"on_each_member's_sign": {"agree": 3, "disagree": 0}, "on_each_pair's_order": {"agree": 3, "disagree": 0}, "mean_difference": 0.163, "mean_absolute_difference_as_percent_of_the_mean_size": 8.4, "mean_absolute_difference_in_changes_between_members_as_percent_of_their_mean_size": 11.9}, "RPBE against RPA": {"on_each_member's_sign": {"agree": 3, "disagree": 0}, "on_each_pair's_order": {"agree": 3, "disagree": 0}, "mean_difference": 0.273, "mean_absolute_difference_as_percent_of_the_mean_size": 8.1, "mean_absolute_difference_in_changes_between_members_as_percent_of_their_mean_size": 5.3}}}]}